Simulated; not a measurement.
{"property": "how strain changes a point defect's energies", "host": "α-Al2O3", "formula": "Al2O3", "defect": "Ge on a site of Al paired with an interstitial O", "symbol": "Ge_Al–O_i", "method": "Plane-wave PAW DFT, in a supercell of 190 sites with one k-point away from Γ, Gaussian smearing of 0.01 eV and no symmetry, at 0 K and without vibrations, dispersion or spin–orbit coupling. Each charge starts from its own lowest site, structure and spin, which a search of many sites, rebonded shapes and random moves had found in r²SCAN and HSE06, without strain and with an older build. HSE06 relaxed the atoms to 0.005 eV/Å without strain, and to 0.01 at each strain of the series. DD-r²SCAN and r²SCAN each moved the atoms again, without strain. Each method has its own lattice and elastic constants, and its cutoff's middle is 510 eV in HSE06, 570 eV in DD-r²SCAN and 570 eV in r²SCAN. DD-r²SCAN is a dielectric-dependent global hybrid on r²SCAN, whose 32.2% of exact exchange is the inverse of r²SCAN's optical permittivity. G₀W₀ gives only the slope of the host's gap, on r²SCAN's orbitals and lattice and among 4×4×4 k-points. Each relaxed cell was searched for lower electronic states. A strained one starts from the unstrained structure and magnetic order, so another form may come lower under strain. Dipoles come from the stress less the perfect supercell's, averaged over the defect's own symmetry. Charged formation energies have Kumagai and Oba's correction, with r²SCAN's static permittivity and its slope in the strain. Their dipoles take the band edge's own slope, in place of the program's estimated offset.", "known_error": "Against measurements, and as a share of their mean size, HSE06 missed the volumes of 12 dopants in Si, Ge, GaAs and diamond by 20% on average, the pressure shifts of 16 levels in Si, Ge, GaAs and InP by 19%, and the traceless dipoles of 6 defects in Si and diamond by 26%, with every clear sign right. Most of those levels' shifts are largely the band's own. No other host was checked, and so no oxide or nitride.", "definitions": "Strain and stress are positive in tension. The conventional cell's a lies along x and its b in the plane of x and y, and tensors are listed as xx, yy, zz, yz, xz and xy. The elastic dipole is minus the formation energy's slope in the strain, with the atoms' chemical potentials fixed. The relaxation volume is that energy's slope in the pressure, where 1 Å³ is 6.24 meV/GPa. It's the crystal's change of volume at a fixed number of sites. An atom's listed neighbours are only its nearest, and may leave out bonds that are over about a tenth longer. A charged defect's values depend on where its electrons go, and have the Fermi level tied to the valence band's top unless they name the conduction band. Where a strain splits either edge, dipoles and slopes take its mean, while the series takes the highest valence state and the lowest conduction one. Under biaxial strain the crystal is a film on the named plane with a free face, and under uniaxial stress a bar along the named direction with free sides, both by linear elasticity. Slopes are for the printed orientation under each equivalent plane or direction. The series takes at each sign the one that lowers the energy most, as if the defect could turn. Each charge is oriented and turned by itself, so the difference of two charges' printed slopes needn't be a level's. The values hold only for the printed form and its copies under the host's symmetry. Any form on an unlike site or along an unlike bond wasn't strained, though it can lie close in energy and have slopes of the other sign.", "notes": ["At the charge +1: In the search this pair lay above its separated parts at every Fermi level, so it isn't bound, and would last only while they can't move.", "By the search it can also take the charge +2, at which it wasn't strained.", "At a biaxial strain of -2% in HSE06, the charge +1 may have changed its form, as an atom moved 0.51 Å and its energy is 116 meV lower than the stresses account for."], "host_crystal": {"space_group": "R-3c", "a_b_c_Å": {"HSE06": [4.753, 4.753, 12.98], "DD-r²SCAN": [4.719, 4.719, 12.89], "r²SCAN": [4.759, 4.759, 12.996]}, "volume_per_atom_Å3": {"HSE06": 8.46, "DD-r²SCAN": 8.29, "r²SCAN": 8.5}, "bulk_modulus_GPa": {"HSE06": 258, "DD-r²SCAN": 277, "r²SCAN": 255}, "elastic_constants_in_HSE06_GPa": {"C11": 500, "C12": 166, "C13": 121, "C14": 21, "C24": -21, "C33": 503, "C44": 150, "C56": 21, "C66": 167}, "band_gap_eV": {"HSE06": 8.17, "DD-r²SCAN": 10.51, "r²SCAN": 7.15}, "gap_under_pressure_meV_per_GPa": {"HSE06": 51.3, "DD-r²SCAN": 50.2, "r²SCAN": 49.6, "G₀W₀": 56.8}, "dipole_to_add_per_unit_charge_for_the_conduction_band_in_HSE06_eV": [17.6, 17.6, 5.3, 0.0, 0.0, 0.0]}, "states": [{"charge": 1, "net_spin_μB": 0, "structure_in_HSE06": {"point_group_within_0.1_Å": "1", "in_words": "One Ge has 6 O at 1.80 to 2.00 Å, and lies on a site of Al, which in the perfect crystal has 6 neighbours at a mean 1.91 Å. One O has 1 O at 1.42 Å, 1 Al at 1.87 Å and 1 Ge at 1.93 Å, and lies 0.70 Å from a site of O, which in the perfect crystal has 4 neighbours at a mean 1.91 Å. One O has 1 O at 1.42 Å and 2 Al at 1.85 to 1.93 Å, and lies 0.74 Å from a site of O, which in the perfect crystal has 4 neighbours at a mean 1.91 Å.", "nearest_atoms_Å": ["O -0.54 -0.51 0.00", "O -0.55 0.56 0.93", "Ge 1.08 -0.05 -0.93", "O 2.70 0.09 -1.72", "O 0.12 1.36 -1.65", "O 0.34 -1.51 -1.80", "Al -1.43 1.52 -0.40", "Al -1.41 -1.50 1.34", "O 1.75 -1.26 0.43", "Al 1.05 0.07 1.91", "O 1.75 1.23 0.44"]}, "Bader_charges_and_volumes_in_HSE06": "Ge +2.59 e and 5.9 Å³; O -0.84 e and 8.5 Å³; O -0.88 e and 8.7 Å³; the perfect host's Al +2.59 e and 3.1 Å³; the perfect host's O -1.72 e and 12.0 Å³", "elastic_dipole_eV": {"HSE06": [10.9, 16.1, 18.4, 2.1, -1.0, -0.2], "DD-r²SCAN": [11.1, 16.6, 18.9, 2.3, -1.1, -0.3], "r²SCAN": [11.1, 16.2, 19.0, 2.1, -0.9, -0.1]}, "relaxation_volume_Å3": {"HSE06": 9.5, "DD-r²SCAN": 9.1, "r²SCAN": 9.8}, "relaxation_volume_with_the_Fermi_level_at_the_conduction_band_Å3": {"HSE06": 17.7, "DD-r²SCAN": 17.1, "r²SCAN": 17.7}, "slopes_of_the_formation_energy": {"meV_per_%_of_biaxial_strain": {"(0 0 1)": {"HSE06": -181, "DD-r²SCAN": -186, "r²SCAN": -183}}, "meV_per_%_of_strain_under_uniaxial_stress": {"[1 0 0]": {"HSE06": -26, "DD-r²SCAN": -25, "r²SCAN": -28}, "[0 1 0]": {"HSE06": -83, "DD-r²SCAN": -88, "r²SCAN": -83}, "[1 1 0]": {"HSE06": -81, "DD-r²SCAN": -83, "r²SCAN": -83}}}}, {"charge": -1, "net_spin_μB": 0, "structure_in_HSE06": {"point_group_within_0.1_Å": "1", "in_words": "One Ge has 5 O at 1.85 to 2.02 Å and 1 O at 2.20 Å, and lies 0.22 Å from a site of Al, which in the perfect crystal has 6 neighbours at a mean 1.91 Å. One O lies between the sites, with 1 Ge at 1.85 Å, 3 Al at 1.89 to 2.01 Å and 2 O at 2.15 to 2.17 Å. One O lies between the sites, with 1 Ge at 1.86 Å, 2 Al at 1.87 to 1.90 Å, 1 Al at 2.13 Å and 2 O at 2.15 to 2.18 Å. A site of O, which in the perfect crystal has 4 neighbours at a mean 1.91 Å, is empty, with 1 Ge at 1.66 Å, 1 Al at 1.72 Å and 2 Al at 2.03 to 2.04 Å from its middle. The host's other largest moves are O by 0.34 Å, O by 0.33 Å and O by 0.32 Å.", "nearest_atoms_Å": ["O 0.04 -0.23 -1.11", "O 0.07 0.83 0.75", "Ge -0.48 -0.93 0.52", "Al -0.50 1.62 -0.88", "O -2.23 -0.95 -0.11", "Al 1.83 0.43 1.26", "O 0.21 -2.56 -0.14", "Al 1.81 0.25 -1.57", "Al -0.47 -0.94 -2.92", "O 0.89 -1.05 2.00", "Al -0.48 1.61 2.65", "O 1.31 -1.29 -2.51", "O 1.28 1.94 2.19", "O -1.29 -2.33 2.02", "O -1.53 0.53 -2.54", "O -1.52 0.14 2.22"]}, "Bader_charges_and_volumes_in_HSE06": "Ge +2.54 e and 6.1 Å³; O -1.58 e and 9.8 Å³; O -1.55 e and 9.9 Å³", "elastic_dipole_eV": {"HSE06": [21.0, 22.7, 7.2, 3.6, -0.5, -0.4], "DD-r²SCAN": [21.7, 23.7, 7.4, 3.7, -0.7, -0.4], "r²SCAN": [21.5, 23.2, 7.5, 3.6, -0.3, -0.3]}, "relaxation_volume_Å3": {"HSE06": 10.3, "DD-r²SCAN": 10.0, "r²SCAN": 10.7}, "relaxation_volume_with_the_Fermi_level_at_the_conduction_band_Å3": {"HSE06": 2.1, "DD-r²SCAN": 1.9, "r²SCAN": 2.8}, "slopes_of_the_formation_energy": {"meV_per_%_of_biaxial_strain": {"(0 0 1)": {"HSE06": -403, "DD-r²SCAN": -419, "r²SCAN": -411}}, "meV_per_%_of_strain_under_uniaxial_stress": {"[1 0 0]": {"HSE06": -123, "DD-r²SCAN": -128, "r²SCAN": -127}, "[0 1 0]": {"HSE06": -153, "DD-r²SCAN": -162, "r²SCAN": -156}, "[1 1 0]": {"HSE06": -147, "DD-r²SCAN": -154, "r²SCAN": -152}}}}, {"charge": -3, "net_spin_μB": 0, "structure_in_HSE06": {"point_group_within_0.1_Å": "1", "in_words": "One Ge has 4 O at 1.97 to 2.14 Å, and lies 0.46 Å from a site of Al, which in the perfect crystal has 6 neighbours at a mean 1.91 Å. One O lies between the sites, with 4 Al at 1.88 to 1.92 Å and 2 O at 2.12 to 2.17 Å. One O lies between the sites, with 3 Al at 1.84 to 1.92 Å, 1 Ge at 1.97 Å and 1 O at 2.12 Å. A site of O, which in the perfect crystal has 4 neighbours at a mean 1.91 Å, is empty, with 2 Al at 1.69 Å and 2 Al at 2.01 to 2.05 Å from its middle. The host's other largest moves are O by 0.48 Å, O by 0.40 Å, Al by 0.37 Å and O by 0.36 Å.", "nearest_atoms_Å": ["O 0.01 -0.87 -1.57", "O 0.15 0.22 0.24", "Ge -0.49 0.96 1.95", "Al -0.51 0.96 -1.33", "Al -0.55 -1.57 0.08", "Al 1.84 -0.27 0.78", "Al 1.78 -0.38 -2.02", "Al -0.48 -1.55 -3.29", "O -1.54 -0.75 1.57", "O 1.52 1.27 1.68", "O -1.66 2.68 1.46", "O 1.30 -1.92 -2.96", "O -1.57 -0.10 -3.01"]}, "Bader_charges_and_volumes_in_HSE06": "Ge +1.41 e and 10.6 Å³; O -1.71 e and 10.2 Å³; O -1.64 e and 9.9 Å³", "elastic_dipole_eV": {"HSE06": [51.7, 52.2, 18.3, 1.4, 2.0, -2.4], "DD-r²SCAN": [54.3, 55.0, 19.8, 1.4, 2.0, -2.8], "r²SCAN": [51.6, 52.0, 18.1, 1.4, 2.1, -2.3]}, "relaxation_volume_Å3": {"HSE06": 24.9, "DD-r²SCAN": 24.5, "r²SCAN": 25.0}, "relaxation_volume_with_the_Fermi_level_at_the_conduction_band_Å3": {"HSE06": 0.2, "DD-r²SCAN": 0.3, "r²SCAN": 1.1}, "slopes_of_the_formation_energy": {"meV_per_%_of_biaxial_strain": {"(0 0 1)": {"HSE06": -951, "DD-r²SCAN": -998, "r²SCAN": -950}}, "meV_per_%_of_strain_under_uniaxial_stress": {"[1 0 0]": {"HSE06": -327, "DD-r²SCAN": -345, "r²SCAN": -330}, "[0 1 0]": {"HSE06": -367, "DD-r²SCAN": -390, "r²SCAN": -367}, "[1 1 0]": {"HSE06": -306, "DD-r²SCAN": -321, "r²SCAN": -308}}}}], "levels": [{"transition": "(+1/-1)", "above_the_valence_band_eV": {"HSE06": 3.74, "DD-r²SCAN": 4.83, "r²SCAN": 2.88}, "growth_of_its_distance_from_the_valence_band_meV_per_GPa": {"HSE06": 3, "DD-r²SCAN": 3, "r²SCAN": 3}, "growth_of_its_distance_from_the_conduction_band_meV_per_GPa": {"HSE06": 49, "DD-r²SCAN": 47, "r²SCAN": 47}}, {"transition": "(-1/-3)", "above_the_valence_band_eV": {"HSE06": 6.06, "DD-r²SCAN": 7.44, "r²SCAN": 5.24}, "growth_of_its_distance_from_the_valence_band_meV_per_GPa": {"HSE06": 45, "DD-r²SCAN": 45, "r²SCAN": 45}, "growth_of_its_distance_from_the_conduction_band_meV_per_GPa": {"HSE06": 6, "DD-r²SCAN": 5, "r²SCAN": 5}}], "agreement_of_the_methods": "Each of the defect's volumes and slopes has 3 methods. Of the 21 that aren't close to zero, they agree on every sign, and their range is a median 5% of the largest size. They agree on the order of the charges' volumes.", "series_in_HSE06": {"hydrostatic_pressure": {"volume_change_%": [-1.5, 0.0, 1.5], "pressure_GPa": [3.99, 0.0, -3.74], "band_gap_eV": [8.369, 8.17, 7.973], "charge_+1": {"change_in_formation_energy_meV": [234, 0, -226], "the_same_at_the_conduction_band_meV": [433, 0, -423], "mean_distance_from_Ge_to_its_6_nearest_O_Å": [1.886, 1.894, 1.902], "mean_distance_from_O_to_its_1_nearest_O_Å": [1.419, 1.421, 1.422]}, "charge_-1": {"change_in_formation_energy_meV": [251, 0, -245], "mean_distance_from_Ge_to_its_5_nearest_O_Å": [1.889, 1.895, 1.897], "mean_distance_from_O_to_its_1_nearest_Ge_Å": [1.851, 1.855, 1.845]}, "charge_-3": {"change_in_formation_energy_meV": [600, 0, -595], "mean_distance_from_Ge_to_its_4_nearest_O_Å": [2.042, 2.051, 2.06], "mean_distance_from_O_to_its_4_nearest_Al_Å": [1.895, 1.9, 1.904], "mean_distance_from_O_to_its_3_nearest_Al_Å": [1.869, 1.875, 1.881]}, "(+1/-1)_above_the_valence_band_eV": [3.749, 3.74, 3.73], "(-1/-3)_above_the_valence_band_eV": [6.234, 6.059, 5.885]}, "biaxial_strain_on_(0 0 1)": {"strain_%": [-2.0, -1.0, 0.0, 1.0, 2.0], "stress_GPa": [-13.01, -6.29, 0.0, 5.88, 11.37], "volume_change_per_unit_strain": 1.52, "band_gap_eV": [8.594, 8.408, 8.17, 7.843, 7.519], "rise_of_the_valence_top_beyond_its_mean_slope_meV": [222, 88, 0, -2, -6], "charge_+1": {"change_in_formation_energy_meV": [386, 265, 0, -186, -374], "the_same_at_the_conduction_band_meV": [810, 503, 0, -513, -1025], "mean_distance_from_Ge_to_its_6_nearest_O_Å": [1.87, 1.884, 1.894, 1.904, 1.913], "mean_distance_from_O_to_its_1_nearest_O_Å": [1.363, 1.422, 1.421, 1.42, 1.421]}, "charge_-1": {"change_in_formation_energy_meV": [547, 305, 0, -408, -818], "mean_distance_from_Ge_to_its_5_nearest_O_Å": [1.878, 1.885, 1.895, 1.904, 1.913], "mean_distance_from_O_to_its_1_nearest_Ge_Å": [1.827, 1.834, 1.855, 1.869, 1.881]}, "charge_-3": {"change_in_formation_energy_meV": [1208, 676, 0, -937, -1866], "mean_distance_from_Ge_to_its_4_nearest_O_Å": [2.018, 2.035, 2.051, 2.066, 2.081], "mean_distance_from_O_to_its_4_nearest_Al_Å": [1.896, 1.897, 1.9, 1.904, 1.909], "mean_distance_from_O_to_its_3_nearest_Al_Å": [1.863, 1.868, 1.875, 1.883, 1.892]}, "(+1/-1)_above_the_valence_band_eV": [3.821, 3.76, 3.74, 3.629, 3.518], "(-1/-3)_above_the_valence_band_eV": [6.39, 6.245, 6.059, 5.795, 5.535]}, "uniaxial_stress_along_[1 0 0]_unless_another_is_named": {"strain_%": [-1.0, 0.0, 1.0], "stress_GPa": [-4.3, 0.0, 4.23], "volume_change_per_unit_strain": 0.53, "band_gap_eV": [8.242, 8.17, 8.053], "rise_of_the_valence_top_beyond_its_mean_slope_meV": [40, 0, 0], "charge_+1": {"direction": ["[1 0 0]", null, "[0 1 0]"], "change_in_formation_energy_meV": [68, 0, -87], "the_same_at_the_conduction_band_meV": [140, 0, -204], "mean_distance_from_Ge_to_its_6_nearest_O_Å": [1.892, 1.894, 1.896], "mean_distance_from_O_to_its_1_nearest_O_Å": [1.42, 1.421, 1.419]}, "charge_-1": {"direction": ["[1 0 0]", null, "[0 1 0]"], "change_in_formation_energy_meV": [79, 0, -159], "mean_distance_from_Ge_to_its_5_nearest_O_Å": [1.887, 1.895, 1.895], "mean_distance_from_O_to_its_1_nearest_Ge_Å": [1.84, 1.855, 1.844]}, "charge_-3": {"direction": ["[1 1 0]", null, "[0 1 0]"], "change_in_formation_energy_meV": [175, 0, -372], "mean_distance_from_Ge_to_its_4_nearest_O_Å": [2.047, 2.051, 2.06], "mean_distance_from_O_to_its_4_nearest_Al_Å": [1.896, 1.9, 1.899], "mean_distance_from_O_to_its_3_nearest_Al_Å": [1.874, 1.875, 1.877]}, "(+1/-1)_above_the_valence_band_eV": [3.746, 3.74, 3.704], "(-1/-3)_above_the_valence_band_eV": [6.108, 6.059, 5.953]}}, "run_times": ["HSE06 relaxation and search for lower states of the perfect supercell, in the DFT code (190 atoms): 35 s on one H200.", "HSE06 relaxation and search for lower states, in the DFT code, 4 runs (191 atoms): 25 to 34 s each on one H100.", "HSE06 relaxations and searches for lower states under strain of the perfect supercell, in the DFT code (190 atoms): 43 s on one H100.", "HSE06 relaxations and searches for lower states under strain of the perfect supercell, in the DFT code, 4 runs (190 atoms): 38 to 74 s each on one H200.", "HSE06 relaxations and searches for lower states under strain, in the DFT code, 3 runs (191 atoms): 159 to 181 s each on one H100.", "DD-r²SCAN relaxation and search for lower states of the perfect supercell, in the DFT code (190 atoms): 36 s on one H200.", "DD-r²SCAN relaxation and search for lower states, in the DFT code, 3 runs (191 atoms): 35 to 38 s each on one H100.", "r²SCAN relaxation and search for lower states of the perfect supercell, in the DFT code (190 atoms): 118 s on 8 vCPUs (AMD EPYC).", "r²SCAN relaxation and search for lower states, in the DFT code, 3 runs (191 atoms): 136 to 147 s each on 8 vCPUs (AMD EPYC 9755, Intel Xeon)."]}